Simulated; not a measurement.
{"series": "The 180° wall on (11-20), the armchair inversion boundary, in AlN alloyed with Sc and Ga in the ratio 1:1, in arrangement 1", "what_changes": "the share of its Al that is replaced", "about": "These values are gathered from the members' own records, and the series may have further members that aren't given here. A pair of members is compared in the methods that have both. The methods disagree on it if two put it in opposite orders, each by more than any stated margin, and it's otherwise too close to tell if one is within that margin. Signs are counted likewise. A percentage is null where the mean size is within the margin. Agreement between methods doesn't show that they're right.", "quantities": [{"quantity": "the wall's energy, in mJ/m²", "methods_and_checks": ["Plane-wave PAW DFT at 0 K in the DFT code. The structures are r²SCAN+rVV10's, and the other methods are single points on those, scaled to their own lattices. No directly measured wall energy was found to check these against."], "members": [{"member": "16.7%", "r²SCAN+rVV10": 283.0, "r²SCAN": 270.0, "PBEsol": 273.0, "LDA": 288.0, "HSE06": 271.0}, {"member": "33.3%", "r²SCAN+rVV10": 267.0, "r²SCAN": 254.0, "PBEsol": 252.0, "LDA": 266.0, "HSE06": 253.0}, {"member": "50.0%", "r²SCAN+rVV10": 234.0, "r²SCAN": 222.0, "PBEsol": 218.0, "LDA": 231.0, "HSE06": 219.0}, {"member": "66.7%", "r²SCAN+rVV10": 215.0, "r²SCAN": 205.0, "PBEsol": 199.0, "LDA": 211.0, "HSE06": 201.0}, {"member": "83.3%", "r²SCAN+rVV10": 219.0, "r²SCAN": 210.0, "PBEsol": 200.0, "LDA": 212.0, "HSE06": 204.0}], "agreement": {"margin": 10.0, "all methods": {"on_each_member's_sign": {"agree": 5, "disagree": 0}, "on_each_pair's_order": {"agree": 9, "disagree": 0, "too_close_to_tell": 1}}, "r²SCAN against r²SCAN+rVV10": {"on_each_member's_sign": {"agree": 5, "disagree": 0}, "on_each_pair's_order": {"agree": 9, "disagree": 0, "too_close_to_tell": 1}, "mean_difference": -11.4, "mean_absolute_difference_as_percent_of_the_mean_size": 4.7, "mean_absolute_difference_in_changes_between_members_as_percent_of_their_mean_size": 6.0}, "PBEsol against r²SCAN+rVV10": {"on_each_member's_sign": {"agree": 5, "disagree": 0}, "on_each_pair's_order": {"agree": 9, "disagree": 0, "too_close_to_tell": 1}, "mean_difference": -15.2, "mean_absolute_difference_as_percent_of_the_mean_size": 6.2, "mean_absolute_difference_in_changes_between_members_as_percent_of_their_mean_size": 10.3}, "LDA against r²SCAN+rVV10": {"on_each_member's_sign": {"agree": 5, "disagree": 0}, "on_each_pair's_order": {"agree": 9, "disagree": 0, "too_close_to_tell": 1}, "mean_difference": -2.0, "mean_absolute_difference_as_percent_of_the_mean_size": 1.6, "mean_absolute_difference_in_changes_between_members_as_percent_of_their_mean_size": 14.7}, "HSE06 against r²SCAN+rVV10": {"on_each_member's_sign": {"agree": 5, "disagree": 0}, "on_each_pair's_order": {"agree": 9, "disagree": 0, "too_close_to_tell": 1}, "mean_difference": -14.0, "mean_absolute_difference_as_percent_of_the_mean_size": 5.7, "mean_absolute_difference_in_changes_between_members_as_percent_of_their_mean_size": 3.8}}}, {"quantity": "the mean barrier to one step of the wall, in mJ/m²", "methods_and_checks": ["Plane-wave PAW DFT at 0 K in the DFT code. The structures are r²SCAN+rVV10's, and the other methods are single points on those, scaled to their own lattices. These barriers are for a periodic cell, and none has been checked against a measurement. In AlN eight defects' effects on one changed by 100% of their mean size, on average, in a cell of twice the area. The wall was held flat, so that all the rows of atoms in one plane reverse together. A wall that moves row by row meets lower barriers."], "members": [{"member": "16.7%", "r²SCAN+rVV10": 295.0, "r²SCAN": 296.0, "PBEsol": 267.0, "LDA": 281.0, "HSE06": 293.0}, {"member": "33.3%", "r²SCAN+rVV10": 254.0, "r²SCAN": 255.0, "PBEsol": 229.0, "LDA": 241.0, "HSE06": 252.0}, {"member": "50.0%", "r²SCAN+rVV10": 212.0, "r²SCAN": 213.0, "PBEsol": 193.0, "LDA": 202.0, "HSE06": 210.0}, {"member": "66.7%", "r²SCAN+rVV10": 199.0, "r²SCAN": 200.0, "PBEsol": 180.0, "LDA": 189.0, "HSE06": 198.0}, {"member": "83.3%", "r²SCAN+rVV10": 147.0, "r²SCAN": 149.0, "PBEsol": 132.0, "LDA": 138.0, "HSE06": 148.0}], "agreement": {"margin": 10.0, "all methods": {"on_each_member's_sign": {"agree": 5, "disagree": 0}, "on_each_pair's_order": {"agree": 10, "disagree": 0}}, "r²SCAN against r²SCAN+rVV10": {"on_each_member's_sign": {"agree": 5, "disagree": 0}, "on_each_pair's_order": {"agree": 10, "disagree": 0}, "mean_difference": 1.2, "mean_absolute_difference_as_percent_of_the_mean_size": 0.5, "mean_absolute_difference_in_changes_between_members_as_percent_of_their_mean_size": 0.6}, "PBEsol against r²SCAN+rVV10": {"on_each_member's_sign": {"agree": 5, "disagree": 0}, "on_each_pair's_order": {"agree": 10, "disagree": 0}, "mean_difference": -21.2, "mean_absolute_difference_as_percent_of_the_mean_size": 9.6, "mean_absolute_difference_in_changes_between_members_as_percent_of_their_mean_size": 9.1}, "LDA against r²SCAN+rVV10": {"on_each_member's_sign": {"agree": 5, "disagree": 0}, "on_each_pair's_order": {"agree": 10, "disagree": 0}, "mean_difference": -11.2, "mean_absolute_difference_as_percent_of_the_mean_size": 5.1, "mean_absolute_difference_in_changes_between_members_as_percent_of_their_mean_size": 3.7}, "HSE06 against r²SCAN+rVV10": {"on_each_member's_sign": {"agree": 5, "disagree": 0}, "on_each_pair's_order": {"agree": 10, "disagree": 0}, "mean_difference": -1.2, "mean_absolute_difference_as_percent_of_the_mean_size": 0.7, "mean_absolute_difference_in_changes_between_members_as_percent_of_their_mean_size": 2.0}}}]}